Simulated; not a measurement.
{"series": "The size of Be on a site of C in crystals with a gap, at the charge -1", "what_changes": "the host", "about": "These values are gathered from the members' own records, and the series may have further members that aren't given here. A pair of members is compared in the methods that have both. The methods disagree on it if two put it in opposite orders, each by more than any stated margin, and it's otherwise too close to tell if one is within that margin. Signs are counted likewise. A percentage is null where the mean size is within the margin. Agreement between methods doesn't show that they're right.", "quantities": [{"quantity": "the relaxation volume with the Fermi level tied to the valence band's edge, in Å³", "methods_and_checks": ["Plane-wave PAW DFT, from supercells' stresses, with each method on its own lattice. Against measurements, and as a share of their mean size, HSE06 missed the volumes of 12 dopants in Si, Ge, GaAs and diamond by 20% on average, the pressure shifts of 16 levels in Si, Ge, GaAs and InP by 19%, and the traceless dipoles of 6 defects in Si and diamond by 26%, with every clear sign right. Most of those levels' shifts are largely the band's own. No other host was checked, and so no oxide or nitride."], "members": [{"member": "4H-SiC", "HSE06": 9.8, "DD-r²SCAN": 9.9, "r²SCAN": 9.9}, {"member": "diamond", "HSE06": 4.1, "DD-r²SCAN": 4.2, "r²SCAN": 4.1}], "agreement": {"margin": 0.7, "all methods": {"on_each_member's_sign": {"agree": 2, "disagree": 0}, "on_each_pair's_order": {"agree": 1, "disagree": 0}}, "DD-r²SCAN against HSE06": {"on_each_member's_sign": {"agree": 2, "disagree": 0}, "on_each_pair's_order": {"agree": 1, "disagree": 0}, "mean_difference": 0.1, "mean_absolute_difference_as_percent_of_the_mean_size": 1.4, "mean_absolute_difference_in_changes_between_members_as_percent_of_their_mean_size": 0.0}, "r²SCAN against HSE06": {"on_each_member's_sign": {"agree": 2, "disagree": 0}, "on_each_pair's_order": {"agree": 1, "disagree": 0}, "mean_difference": 0.05, "mean_absolute_difference_as_percent_of_the_mean_size": 0.7, "mean_absolute_difference_in_changes_between_members_as_percent_of_their_mean_size": 1.8}}}]}